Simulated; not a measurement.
{"material": "Pbam Bi₂Al₄O₉(010) on P2₁/c La₂Si₂O₇(011)", "family": "junctions of semiconductors and insulators", "design": {"substrate": "La2Si2O7", "film": "Bi2Al4O9", "fit": 1}, "method": "One abrupt interface between two stoichiometric slabs in vacuum, at 0 K, with the film strained to the substrate. Indices are on the axes of each space group's standard setting. Each crystal was relaxed beforehand in r²SCAN+rVV10 in VASP. The learned potential PET-MAD ranked its faces and endings, and with D3 chose the arrangement, and but for magnetic metals and some other magnets set the film's thinning and inner displacements and each slab's far face, which DFT holds as they are. r²SCAN+rVV10 in our DFT code (PAW, 480 eV, dipole correction) relaxed up to 6 Å on each side of the interface, and the same atoms of each slab alone, for up to three pairs of endings. The values are those of the pair with the highest work of separation less the cost of its two cuts, which is the potential's less what the bare slabs gain in DFT. Band edges are those of the unstrained bulk crystals in HSE06, plus any spin–orbit shift from r²SCAN in VASP, lined up by the atoms' potentials in each slab's middle, and followed to the interface along any field there.", "check_against_measurements": {"summary": "The valence offsets were compared with published measurements on 103 pairs, whatever face was measured, and the conduction offsets on 40, many of them derived from measured gaps. They were 0.91 and 0.93 eV off (root mean square). Half of the valence offsets were within 0.38 eV, but 19 missed by over 1 eV, and the worst by 3.9 eV. Sorted afterwards, those with a face that is said to be made neutral by a partly filled plane, or with a warning of a field, did no better than predicting no change, and those with a gap of over 6 eV were about 1.2 eV off. The work and the dipole are unchecked. About a fifth of the library was added after this comparison: most of its magnets, ordered alloys and semimetals, every crystal of over 24 atoms, and those with Pr, Nd or a noble gas.", "properties": {"valence offset": {"bar": "missed, with a mean error in a change of 0.92 eV, against a bar of 0.35 and 1.76 for predicting no change", "least_change_taken_as_resolved": "0.95 eV"}, "conduction offset": {"bar": "missed, with a mean error in a change of 0.70 eV, against a bar of 0.35 and 1.42 for predicting no change", "least_change_taken_as_resolved": "0.95 eV"}}}, "warnings": ["Only those faces of La₂Si₂O₇ that have small cells were tried, so it may have one of lower energy.", "Only those faces of Bi₂Al₄O₉ that have small cells were tried, so it may have one of lower energy.", "Nothing tests how far the two crystals would react in time, or whether this interface could be grown. Other faces, endings or oxygen contents can give very different values."], "caution": "Some of these results are doubtful; see the notes after them.", "substrate": {"formula": "La2Si2O7", "space_group": "P2_1/c", "lattice_lengths_A": [5.424, 8.746, 14.177], "face": "(011)", "cells_in_the_ending": 1, "outer_planes_before_relaxing": "La, La at 0.4 Å, O₂ at 0.9 Å, O₃ at 1.4 Å (the cut goes through a plane of La₂O, and leaves it partly filled, with La)", "on_the_relaxed_bare_face": "each element's outermost atom lies at a depth of 0.0 Å for La, 0.2 Å for O and 1.2 Å for Si", "hse06_gap_eV": 6.95, "r2scan_rvv10_gap_without_spin_orbit_coupling_eV": 5.57, "spin_orbit_coupling_included": true, "bare_ionisation_energy_eV": 5.21, "bare_electron_affinity_eV": -1.74}, "film": {"formula": "Bi2Al4O9", "space_group": "Pbam", "lattice_lengths_A": [7.695, 8.102, 5.677], "face": "(010)", "cells_in_the_ending": 1, "outer_planes_before_relaxing": "Bi, O₂ at 0.3 Å, Al at 1.4 Å, O₂ at 2.1 Å", "on_the_relaxed_bare_face": "each element's outermost atom lies at a depth of 0.0 Å for Bi, 0.2 Å for O and 1.6 Å for Al", "note": "The lattice lengths are the unstrained crystal's, and the bare levels the strained film's.", "hse06_gap_eV": 3.86, "r2scan_rvv10_gap_without_spin_orbit_coupling_eV": 3.17, "spin_orbit_coupling_included": true, "bare_ionisation_energy_eV": 6.45, "bare_electron_affinity_eV": 2.59}, "fit": "2 cells of Bi₂Al₄O₉(010) on 1 of La₂Si₂O₇(011), with [001] along [100], in 85.6 Å² and 282 atoms; the film is strained by +2.5% and −4.5% in the plane and +0.4% along its normal", "values": {"valence_offset_eV": 0.08, "conduction_offset_eV": -3.01, "work_of_separation_J_per_m2": 1.1, "shortest_distance_across_A": 2.39, "interface_dipole_eV": 1.32, "alignment": "between types I and II, as the two valence edges are nearly level"}, "standard_errors": {}, "definitions": {"valence_offset_eV": "The film's valence edge less the substrate's.", "conduction_offset_eV": "The film's conduction edge less the substrate's.", "work_of_separation_J_per_m2": "The energy to part the interface into two relaxed slabs, with the film still strained.", "shortest_distance_across_A": "The shortest distance between an atom of the substrate and one of the film.", "interface_dipole_eV": "How far joining raises the film's levels against the substrate's, from where a common vacuum level puts them."}, "search": ["the learned potential PET-MAD, with D3's dispersion, relaxed 32 placings, and has a work of separation of 1.12 J/m² for this one", "La₂Si₂O₇ ends, before relaxing and in one cell of its face, in La, La at 0.4 Å, O₂ at 0.9 Å, O₃ at 1.4 Å (the cut goes through a plane of La₂O, and leaves it partly filled, with La)", "Bi₂Al₄O₉ ends, before relaxing and in one cell of its face, in Bi, O₂ at 0.3 Å, Al at 1.4 Å, O₂ at 2.1 Å"], "other_endings": [], "bonding": "shortest distance across 2.39 Å (Bi–O, the film's atom first); contacts within 1.17 times their covalent radii and 0.7 Å of both atoms' shortest: Bi–O 2.3 per nm² at 2.39–2.43 Å, O–La 4.7 per nm² at 2.45–2.62 Å", "structure": {"cell_A": [[5.424, 0.0, 0.0], [-0.094, 15.782, 0.0], [0.0, 0.0, 57.6]], "symbols": "La La O O O O O La O Si O O Si O Si Si O O O La O O O O La O O O Si Si O Si O O Si O La O O O O O La La La La O O O O O La O Si O O Si O Si Si O O O La O O O O La O O O Si Si O Si O O Si O La O O O O O La La La La O O O O O La O Si O O Si O Si Si O O O La O O O O La O O O Si Si O Si O O Si O La O O O O O La La Bi O O Al O O Al Al O O O Al Bi O O O O Bi Al O O Al Al O O O Al Bi O O O O Bi Al O O Al Al O O O Al Bi O O O O Bi Al O O Al Al O O O Al Bi O O O O Bi Al O O Al Al O O O Al O O Bi Bi O O Al O O Al Al O O O Al Bi O O O O Bi Al O O Al Al O O O Al Bi O O O O Bi Al O O Al Al O O O Al Bi O O O O Bi Al O O Al Al O O O Al Bi O O O O Bi Al O O Al Al O O O Al O O Bi", "substrate_atoms": 132, "positions_from_the_learned_potential_A": [[4.16, 8.81, 7.17], [4.36, 2.79, 7.37], [2.6, 10.46, 7.39], [-0.06, 10.71, 7.75], [1.25, 2.45, 7.6], [4.0, 0.8, 7.99], [0.51, 7.66, 7.83], [3.93, 12.67, 8.38], [2.92, 4.25, 8.57], [1.4, 10.67, 8.48], [3.04, 7.55, 8.69], [0.16, 4.46, 8.64], [1.49, 3.54, 8.78], [5.3, 14.54, 9.05], [1.48, 7.85, 9.12], [4.06, 15.57, 9.23], [1.75, 12.05, 9.21], [2.79, 14.56, 9.37], [1.4, 9.43, 9.55], [4.2, 5.78, 10.02], [1.45, 2.93, 10.32], [1.0, 6.94, 10.35], [4.53, 12.32, 10.46], [4.27, 0.71, 10.58], [1.28, 13.65, 10.96], [3.96, 10.02, 11.54], [2.75, 4.85, 11.71], [3.74, 7.36, 11.79], [1.52, 3.78, 11.71], [4.14, 11.61, 11.85], [0.16, 4.64, 11.99], [4.21, 0.27, 12.13], [-0.08, 15.01, 12.48], [2.79, 12.22, 12.52], [3.97, 8.76, 12.53], [2.75, 15.26, 12.56], [1.4, 6.82, 12.68], [-0.04, 11.92, 12.85], [1.87, 2.88, 13.0], [4.5, 1.54, 13.09], [5.34, 8.67, 13.42], [2.75, 8.84, 13.63], [4.08, 3.81, 13.82], [1.36, 0.88, 13.98], [4.07, 13.66, 14.26], [1.35, 10.73, 14.42], [2.68, 5.7, 14.61], [0.09, 5.87, 14.81], [0.93, 13.0, 15.15], [3.55, 11.66, 15.24], [0.04, 2.62, 15.39], [4.02, 7.72, 15.55], [2.58, 15.06, 15.68], [1.45, 5.78, 15.71], [2.63, 2.32, 15.72], [-0.01, 15.32, 15.76], [1.21, 14.27, 16.1], [5.3, 9.88, 16.21], [1.28, 2.92, 16.4], [3.94, 10.74, 16.51], [1.74, 7.15, 16.51], [2.71, 9.69, 16.62], [1.45, 4.51, 16.71], [4.11, 0.99, 17.2], [1.22, 13.83, 17.67], [0.89, 2.11, 17.74], [4.54, 7.59, 17.78], [4.11, 11.64, 17.85], [1.32, 8.71, 18.32], [3.98, 5.18, 18.81], [2.71, 0.0, 18.9], [3.69, 2.54, 19.01], [1.39, 14.73, 19.01], [4.15, 6.77, 19.12], [0.03, 15.59, 19.31], [4.12, 11.21, 19.41], [5.34, 10.16, 19.76], [2.79, 7.38, 19.8], [3.97, 3.91, 19.81], [2.75, 10.42, 19.84], [1.4, 1.97, 19.96], [5.38, 7.08, 20.13], [1.78, 13.81, 20.28], [4.4, 12.47, 20.37], [5.34, 3.82, 20.7], [2.75, 3.99, 20.91], [3.98, 14.75, 21.1], [1.26, 11.81, 21.26], [4.07, 8.82, 21.54], [1.35, 5.88, 21.7], [2.68, 0.85, 21.89], [0.09, 1.02, 22.09], [0.93, 8.15, 22.43], [3.55, 6.81, 22.52], [-0.05, 13.55, 22.67], [4.02, 2.88, 22.83], [2.58, 10.21, 22.96], [1.45, 0.92, 22.98], [2.56, 13.26, 22.95], [-0.01, 10.46, 23.01], [1.21, 9.42, 23.4], [5.28, 5.07, 23.53], [1.21, 13.83, 23.67], [3.91, 5.92, 23.81], [1.7, 2.32, 23.74], [2.69, 4.85, 23.85], [1.36, 15.43, 23.97], [4.05, 11.86, 24.59], [1.21, 9.0, 24.95], [0.89, 13.01, 25.0], [4.47, 2.71, 25.04], [4.0, 6.83, 25.17], [1.22, 3.87, 25.53], [4.06, 0.21, 25.88], [2.6, 10.83, 26.33], [3.75, 13.38, 26.36], [1.31, 9.84, 26.36], [4.04, 1.78, 26.27], [0.01, 10.83, 26.49], [3.9, 6.25, 26.7], [5.11, 5.15, 26.86], [2.59, 2.21, 26.88], [4.0, 14.81, 27.03], [2.45, 5.54, 26.89], [1.38, 12.91, 27.31], [5.2, 2.09, 27.39], [1.38, 8.79, 27.58], [4.19, 7.27, 27.91], [-0.0, 14.92, 27.8], [2.76, 15.06, 28.05], [1.06, 6.74, 28.35], [1.38, 0.9, 28.5], [4.19, 7.28, 50.43], [5.17, 6.01, 49.17], [2.4, 6.4, 50.24], [1.37, 6.53, 48.85], [1.32, 8.31, 48.53], [4.02, 8.52, 48.69], [2.67, 9.24, 47.68], [-0.0, 9.24, 47.67], [1.86, 5.62, 47.44], [4.09, 2.47, 47.19], [1.39, 2.58, 47.34], [1.49, 4.16, 46.54], [4.01, 6.43, 46.5], [0.0, 8.24, 46.13], [2.73, 8.21, 46.15], [2.81, 4.23, 45.37], [0.08, 4.29, 45.46], [4.19, 2.64, 45.07], [1.37, 8.0, 45.03], [1.42, 6.35, 44.43], [4.13, 6.36, 44.31], [0.1, 5.24, 43.74], [2.73, 5.25, 43.74], [1.39, 9.19, 43.74], [4.13, 4.13, 43.17], [1.42, 4.15, 43.05], [1.43, 2.49, 42.46], [4.12, 7.85, 42.41], [0.05, 6.25, 42.07], [2.77, 6.25, 42.06], [2.79, 2.3, 41.35], [0.08, 2.3, 41.35], [4.14, 3.9, 41.0], [1.41, 6.44, 40.96], [1.39, 8.09, 40.38], [4.1, 8.08, 40.24], [2.7, 9.19, 39.67], [0.08, 9.19, 39.67], [1.41, 5.25, 39.67], [4.15, 2.41, 39.1], [1.44, 2.4, 38.97], [1.42, 4.06, 38.39], [4.11, 6.59, 38.34], [0.04, 8.19, 37.99], [2.76, 8.2, 37.99], [2.78, 4.25, 37.28], [0.06, 4.25, 37.29], [4.13, 2.65, 36.94], [1.4, 8.0, 36.89], [1.41, 6.34, 36.3], [4.13, 6.36, 36.17], [0.1, 5.24, 35.61], [2.73, 5.25, 35.6], [1.39, 9.19, 35.6], [4.14, 4.15, 35.02], [1.42, 4.14, 34.91], [1.47, 2.49, 34.31], [4.05, 7.87, 34.34], [0.01, 6.31, 34.01], [2.75, 6.22, 33.91], [2.81, 2.26, 33.16], [0.13, 2.29, 33.16], [4.24, 4.13, 32.86], [1.33, 6.37, 32.87], [1.38, 7.88, 31.96], [4.09, 8.02, 32.18], [2.73, 9.16, 31.69], [0.03, 9.16, 31.71], [0.93, 4.87, 32.06], [4.28, 1.99, 30.53], [1.56, 2.22, 30.73], [1.56, 4.03, 30.71], [3.14, 4.73, 30.5], [0.6, 4.42, 29.31], [4.12, 3.7, 28.88], [4.14, 15.17, 50.43], [5.12, 13.9, 49.17], [2.35, 14.29, 50.24], [1.33, 14.43, 48.85], [1.37, 0.42, 48.53], [4.07, 0.63, 48.69], [2.71, 1.35, 47.68], [0.04, 1.34, 47.67], [1.81, 13.51, 47.44], [4.05, 10.36, 47.19], [1.34, 10.47, 47.34], [1.44, 12.05, 46.54], [3.97, 14.32, 46.5], [0.05, 0.35, 46.13], [2.78, 0.32, 46.15], [2.76, 12.12, 45.37], [0.04, 12.18, 45.46], [4.14, 10.53, 45.07], [1.41, 0.11, 45.03], [1.37, 14.24, 44.43], [4.08, 14.25, 44.31], [0.06, 13.14, 43.74], [2.68, 13.14, 43.74], [1.44, 1.29, 43.74], [4.08, 12.02, 43.17], [1.37, 12.04, 43.05], [1.38, 10.38, 42.46], [4.07, 15.74, 42.41], [0.01, 14.14, 42.07], [2.72, 14.14, 42.06], [2.74, 10.19, 41.35], [0.03, 10.19, 41.35], [4.1, 11.79, 41.0], [1.36, 14.33, 40.96], [1.44, 0.2, 40.38], [4.15, 0.19, 40.24], [2.75, 1.3, 39.67], [0.13, 1.3, 39.67], [1.37, 13.14, 39.67], [4.1, 10.3, 39.1], [1.39, 10.29, 38.97], [1.37, 11.95, 38.39], [4.06, 14.48, 38.34], [0.08, 0.3, 37.99], [2.8, 0.3, 37.99], [2.73, 12.14, 37.28], [0.02, 12.14, 37.29], [4.09, 10.54, 36.94], [1.44, 0.11, 36.89], [1.37, 14.24, 36.3], [4.08, 14.25, 36.17], [0.06, 13.14, 35.61], [2.68, 13.14, 35.6], [1.44, 1.29, 35.6], [4.08, 12.04, 34.98], [1.37, 12.04, 34.92], [1.38, 10.4, 34.35], [4.09, 15.71, 34.27], [0.03, 14.12, 33.87], [2.72, 14.12, 33.86], [2.72, 10.18, 33.23], [0.02, 10.17, 33.24], [4.09, 11.87, 32.82], [1.38, 14.2, 32.69], [1.51, 0.03, 31.82], [4.23, 0.15, 32.12], [2.9, 1.28, 31.65], [0.15, 1.29, 31.66], [1.37, 12.76, 31.71], [4.09, 10.03, 30.85], [1.37, 10.0, 30.79], [1.37, 11.72, 30.29], [2.67, 11.98, 29.14], [0.06, 11.97, 29.15], [4.08, 10.52, 28.56]], "relaxed_positions_A": [[4.16, 8.81, 7.17], [4.36, 2.79, 7.37], [2.6, 10.46, 7.39], [-0.06, 10.71, 7.75], [1.25, 2.45, 7.6], [4.0, 0.8, 7.99], [0.51, 7.66, 7.83], [3.93, 12.67, 8.38], [2.92, 4.25, 8.57], [1.4, 10.67, 8.48], [3.04, 7.55, 8.69], [0.16, 4.46, 8.64], [1.49, 3.54, 8.78], [5.3, 14.54, 9.05], [1.48, 7.85, 9.12], [4.06, 15.57, 9.23], [1.75, 12.05, 9.21], [2.79, 14.56, 9.37], [1.4, 9.43, 9.55], [4.2, 5.78, 10.02], [1.45, 2.93, 10.32], [1.0, 6.94, 10.35], [4.53, 12.32, 10.46], [4.27, 0.71, 10.58], [1.28, 13.65, 10.96], [3.96, 10.02, 11.54], [2.75, 4.85, 11.71], [3.74, 7.36, 11.79], [1.52, 3.78, 11.71], [4.14, 11.61, 11.85], [0.16, 4.64, 11.99], [4.21, 0.27, 12.13], [-0.08, 15.01, 12.48], [2.79, 12.22, 12.52], [3.97, 8.76, 12.53], [2.75, 15.26, 12.56], [1.4, 6.82, 12.68], [-0.04, 11.92, 12.85], [1.87, 2.88, 13.0], [4.5, 1.54, 13.09], [5.34, 8.67, 13.42], [2.75, 8.84, 13.63], [4.08, 3.81, 13.82], [1.36, 0.88, 13.98], [4.07, 13.66, 14.26], [1.35, 10.73, 14.42], [2.68, 5.7, 14.61], [0.09, 5.87, 14.81], [0.93, 13.0, 15.15], [3.55, 11.66, 15.24], [0.04, 2.62, 15.39], [4.02, 7.72, 15.55], [2.58, 15.06, 15.68], [1.45, 5.78, 15.71], [2.63, 2.32, 15.72], [-0.01, 15.32, 15.76], [1.21, 14.27, 16.1], [5.3, 9.88, 16.21], [1.28, 2.92, 16.4], [3.94, 10.74, 16.51], [1.74, 7.15, 16.51], [2.71, 9.69, 16.62], [1.45, 4.51, 16.71], [4.11, 0.99, 17.2], [1.22, 13.83, 17.67], [0.89, 2.11, 17.74], [4.54, 7.59, 17.78], [4.11, 11.64, 17.85], [1.32, 8.71, 18.32], [3.98, 5.18, 18.81], [2.71, 0.0, 18.9], [3.69, 2.54, 19.01], [1.39, 14.73, 19.01], [4.15, 6.77, 19.12], [0.03, 15.59, 19.31], [4.12, 11.21, 19.41], [5.34, 10.16, 19.76], [2.79, 7.38, 19.8], [3.97, 3.91, 19.81], [2.75, 10.42, 19.84], [1.4, 1.97, 19.96], [5.38, 7.08, 20.13], [1.78, 13.81, 20.28], [4.4, 12.47, 20.37], [5.34, 3.82, 20.7], [2.75, 3.99, 20.91], [3.98, 14.75, 21.1], [1.26, 11.81, 21.26], [4.07, 8.82, 21.54], [1.35, 5.88, 21.7], [2.68, 0.85, 21.89], [0.09, 1.02, 22.09], [0.93, 8.15, 22.43], [3.55, 6.81, 22.52], [-0.05, 13.55, 22.67], [4.02, 2.88, 22.83], [2.58, 10.21, 22.96], [1.45, 0.92, 22.98], [2.57, 13.27, 22.96], [-0.01, 10.46, 23.04], [1.22, 9.42, 23.4], [5.28, 5.07, 23.57], [1.21, 13.84, 23.66], [3.91, 5.93, 23.82], [1.7, 2.31, 23.75], [2.69, 4.85, 23.88], [1.36, 15.44, 23.99], [4.04, 11.88, 24.52], [1.23, 9.0, 24.96], [0.9, 12.99, 24.99], [4.46, 2.71, 25.06], [3.99, 6.83, 25.18], [1.21, 3.89, 25.5], [4.05, 0.21, 25.9], [2.62, 10.82, 26.36], [3.74, 13.37, 26.36], [1.31, 9.84, 26.36], [4.01, 1.78, 26.28], [0.01, 10.83, 26.49], [3.87, 6.26, 26.71], [5.05, 5.14, 26.91], [2.56, 2.22, 26.89], [3.99, 14.8, 27.03], [2.41, 5.56, 26.92], [1.37, 12.91, 27.28], [5.14, 2.09, 27.44], [1.37, 8.82, 27.62], [4.16, 7.29, 27.92], [-0.01, 14.9, 27.79], [2.76, 15.05, 28.06], [1.02, 6.77, 28.37], [1.37, 0.88, 28.47], [4.19, 7.26, 50.43], [5.17, 5.99, 49.17], [2.4, 6.38, 50.24], [1.38, 6.52, 48.85], [1.32, 8.29, 48.52], [4.02, 8.51, 48.69], [2.67, 9.22, 47.68], [-0.0, 9.22, 47.67], [1.86, 5.6, 47.43], [4.1, 2.45, 47.19], [1.39, 2.56, 47.34], [1.49, 4.14, 46.54], [4.02, 6.41, 46.49], [0.0, 8.22, 46.13], [2.73, 8.19, 46.15], [2.81, 4.21, 45.37], [0.09, 4.27, 45.46], [4.19, 2.62, 45.06], [1.37, 7.98, 45.03], [1.42, 6.33, 44.42], [4.13, 6.34, 44.31], [0.11, 5.23, 43.74], [2.73, 5.23, 43.74], [1.39, 9.17, 43.73], [4.13, 4.11, 43.17], [1.42, 4.13, 43.04], [1.43, 2.47, 42.46], [4.12, 7.83, 42.41], [0.05, 6.23, 42.06], [2.77, 6.23, 42.06], [2.79, 2.28, 41.35], [0.08, 2.28, 41.35], [4.14, 3.88, 41.0], [1.41, 6.42, 40.95], [1.4, 8.08, 40.37], [4.11, 8.06, 40.24], [2.7, 9.17, 39.67], [0.08, 9.17, 39.67], [1.42, 5.23, 39.67], [4.15, 2.39, 39.1], [1.44, 2.38, 38.97], [1.42, 4.04, 38.39], [4.11, 6.57, 38.34], [0.04, 8.18, 37.99], [2.76, 8.18, 37.99], [2.78, 4.23, 37.28], [0.06, 4.23, 37.28], [4.14, 2.63, 36.93], [1.4, 7.98, 36.88], [1.41, 6.33, 36.3], [4.13, 6.34, 36.17], [0.11, 5.23, 35.6], [2.73, 5.23, 35.6], [1.39, 9.17, 35.6], [4.14, 4.12, 35.03], [1.42, 4.12, 34.91], [1.48, 2.47, 34.31], [4.05, 7.85, 34.29], [0.02, 6.3, 34.01], [2.75, 6.19, 33.9], [2.82, 2.23, 33.17], [0.13, 2.25, 33.17], [4.24, 4.08, 32.83], [1.34, 6.34, 32.86], [1.38, 7.86, 31.96], [4.1, 7.98, 32.14], [2.73, 9.14, 31.67], [0.03, 9.15, 31.69], [0.92, 4.83, 32.08], [4.28, 2.01, 30.58], [1.56, 2.19, 30.73], [1.57, 4.01, 30.7], [3.16, 4.71, 30.56], [0.61, 4.43, 29.33], [4.13, 3.73, 28.85], [4.14, 15.15, 50.43], [5.12, 13.89, 49.17], [2.35, 14.27, 50.24], [1.33, 14.41, 48.85], [1.37, 0.4, 48.52], [4.07, 0.61, 48.69], [2.71, 1.33, 47.68], [0.05, 1.33, 47.67], [1.81, 13.49, 47.43], [4.05, 10.34, 47.19], [1.34, 10.45, 47.34], [1.45, 12.03, 46.54], [3.97, 14.3, 46.49], [0.05, 0.33, 46.13], [2.78, 0.3, 46.15], [2.76, 12.1, 45.37], [0.04, 12.16, 45.46], [4.15, 10.51, 45.06], [1.41, 0.09, 45.03], [1.37, 14.22, 44.42], [4.08, 14.23, 44.31], [0.06, 13.12, 43.74], [2.68, 13.12, 43.74], [1.44, 1.28, 43.73], [4.08, 12.0, 43.17], [1.37, 12.02, 43.04], [1.39, 10.36, 42.46], [4.07, 15.72, 42.41], [0.01, 14.12, 42.06], [2.72, 14.12, 42.06], [2.74, 10.18, 41.35], [0.03, 10.17, 41.35], [4.1, 11.77, 41.0], [1.36, 14.31, 40.95], [1.44, 0.18, 40.37], [4.15, 0.17, 40.24], [2.75, 1.28, 39.67], [0.13, 1.28, 39.67], [1.37, 13.12, 39.67], [4.1, 10.29, 39.1], [1.39, 10.27, 38.97], [1.38, 11.93, 38.39], [4.06, 14.46, 38.34], [0.09, 0.28, 37.99], [2.8, 0.29, 37.99], [2.73, 12.12, 37.28], [0.02, 12.12, 37.28], [4.09, 10.52, 36.93], [1.45, 0.09, 36.88], [1.37, 14.22, 36.3], [4.08, 14.23, 36.17], [0.06, 13.12, 35.6], [2.68, 13.12, 35.6], [1.44, 1.28, 35.6], [4.08, 12.01, 34.98], [1.37, 12.02, 34.93], [1.38, 10.38, 34.35], [4.09, 15.69, 34.23], [0.04, 14.1, 33.87], [2.72, 14.1, 33.87], [2.72, 10.13, 33.23], [0.02, 10.13, 33.25], [4.09, 11.81, 32.79], [1.38, 14.17, 32.69], [1.51, 0.0, 31.83], [4.23, 0.11, 32.09], [2.9, 1.26, 31.63], [0.16, 1.26, 31.65], [1.37, 12.72, 31.71], [4.09, 10.06, 30.89], [1.37, 9.98, 30.78], [1.37, 11.69, 30.26], [2.68, 11.97, 29.13], [0.05, 11.96, 29.14], [4.07, 10.52, 28.48]], "largest_force_eV_per_A": 0.061}, "notes_on_the_results": {"warnings": ["Alone, the slab of La₂Si₂O₇ has states deep in its gap, as a face that isn't fully reconstructed does. Its bare levels, the dipole and the work may therefore be far from a real surface's, and so may the line-up where the crystals hardly bond.", "The joined cell has rearranged, moving an atom of O in Bi₂Al₄O₉ by 1.5 Å, and another search could end elsewhere."]}, "run_times": ["structure search with the learned potential PET-MAD and D3 (282 atoms): 910 s on 16 vCPUs (Intel Xeon).", "r²SCAN+rVV10 potentials and edges of a bulk crystal in our DFT code, 2 runs (30 to 44 atoms): 7 to 11 s each on 16 vCPUs (AMD EPYC).", "HSE06 band edges of a bulk crystal in our DFT code, 2 runs (30 to 44 atoms): 16 to 19 s each on 60 vCPUs (AMD EPYC).", "r²SCAN+rVV10 relaxation of a slab in our DFT code, 3 runs (132 to 282 atoms): 191 to 2,016 s each on 16 vCPUs (AMD EPYC, Intel Xeon).", "r²SCAN+rVV10 single point of a slab in our DFT code, 3 runs (132 to 282 atoms): 58 to 381 s each on 16 vCPUs (AMD EPYC)."]}